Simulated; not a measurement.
{"material": "Fm-3m Th(100) on Fd-3m Ge(100)", "family": "metals on semiconductors and insulators", "design": {"substrate": "Ge", "film": "Th", "fit": 1}, "method": "One abrupt interface between two stoichiometric slabs in vacuum, at 0 K, with the film strained to the substrate. Indices are on the axes of each space group's standard setting. Each crystal was relaxed beforehand in r²SCAN+rVV10 in VASP. The learned potential PET-MAD ranked its faces and endings, and with D3 chose the arrangement, and but for magnetic metals and some other magnets set the film's thinning and inner displacements and each slab's far face, which DFT holds as they are. r²SCAN+rVV10 in our DFT code (PAW, 480 eV, dipole correction) relaxed up to 6 Å on each side of the interface, and the same atoms of each slab alone, for up to three pairs of endings. The values are those of the pair with the highest work of separation less the cost of its two cuts, which is the potential's less what the bare slabs gain in DFT. Band edges are those of the unstrained bulk crystals in HSE06, plus any spin–orbit shift from r²SCAN in VASP, lined up by the atoms' potentials in each slab's middle, and followed to the interface along any field there.", "check_against_measurements": {"summary": "The barriers were compared with published measurements on 249 pairs, whatever face was measured and with a pair's two barriers related by its measured gap, and were 0.45 eV off for electrons and 0.53 for holes (root mean square), with the largest misses on wide gaps. Their differences between two substrates under one metal beat predicting none, though for electrons only narrowly without the gaps of over 5 eV, but those between two metals on one substrate didn't: they were 0.44 eV off against 0.38, though 70% of those measured at 0.2 eV or more had the right sign. The works were compared with those of 62 pairs, mostly from liquid drops on ceramics or glass and then raised by 28% (the median by which the solid metals' calculated surface energies exceed their liquids' measured surface tensions), and were 0.76 J/m² too high on average, most of all on nitrides, SiC and diamond, and their differences were worse than predicting none (1.04 against 0.54 J/m²). The dipole is unchecked. Where two metals' barriers were calculated to differ by 0.65 eV or more, the measured difference was typically a third of that, so a ranking of metals is the calculation's, and may not hold in real contacts. The 25 electron barriers that were calculated at 0.6 eV or less, with 1.5 eV or more for holes, were 0.5 eV too low on average. About a fifth of the library was added after this comparison: most of its magnets, ordered alloys and semimetals, every crystal of over 24 atoms, and those with Pr, Nd or a noble gas. Eleven electron barriers with those metals, seven of them Cr's, were then 0.77 eV off, or 0.43 without Cr on BN, which was 2.2 eV too low. Three more were stopped unfinished.", "properties": {"electron barrier": {"bar": "missed, with an error in a change of substrate of 0.63 eV, against a bar of 0.40 and 1.31 for predicting no change", "least_change_taken_as_resolved": "0.65 eV"}, "hole barrier": {"bar": "missed, with an error in a change of substrate of 0.80 eV, against a bar of 0.40 and 1.71 for predicting no change", "least_change_taken_as_resolved": "0.8 eV"}}, "failed": {"a barrier's change between two metals on one substrate": "an error of 0.44 eV, against a bar of 0.40 and 0.38 for predicting no change", "work of separation": "an error in a change of 1.04 J/m², against a bar of 0.45 and 0.54 for predicting no change"}}, "known_limit": "Against measurements of liquid metals on crystals with a gap, this method's works of separation did worse than predicting no change. They are those of ideal, clean faces, and can be many times the measured ones, above all on diamond, SiC and nitrides. Our DFT code often warns that a k-mesh, which is shifted off Γ, lacks the crystal's symmetry. For 107 bulk crystals with that warning, the HSE06 gaps were within 0.1 eV of VASP's. Its effect on the slabs is untested.", "warnings": ["Nothing tests how far the two crystals would react in time, or whether this interface could be grown. Other faces, endings or oxygen contents can give very different values."], "caution": "Some of these results are doubtful; see the notes after them.", "substrate": {"formula": "Ge", "space_group": "Fd-3m", "lattice_lengths_A": [5.658, 5.658, 5.658], "face": "(100)", "cells_in_the_ending": 1, "outer_planes_before_relaxing": "Ge, Ge at 1.4 Å, Ge at 2.8 Å", "hse06_gap_eV": 0.67, "r2scan_rvv10_gap_without_spin_orbit_coupling_eV": 0.44, "spin_orbit_coupling_included": true, "bare_ionisation_energy_eV": 4.54, "bare_electron_affinity_eV": 3.87}, "film": {"formula": "Th", "space_group": "Fm-3m", "lattice_lengths_A": [5.022, 5.022, 5.022], "face": "(100)", "cells_in_the_ending": 1, "outer_planes_before_relaxing": "Th, Th at 2.5 Å", "note": "The lattice lengths are the unstrained crystal's, and the bare levels the strained film's.", "bare_work_function_eV": 3.52}, "fit": "5 cells of Th(100) on 4 of Ge(100), with [031] along [011], in 64.0 Å² and 97 atoms; the film is strained by +0.8% and +0.8% in the plane and −0.6% along its normal", "values": {"electron_barrier_eV": 0.69, "hole_barrier_eV": -0.02, "work_of_separation_J_per_m2": 2.36, "shortest_distance_across_A": 2.87, "interface_dipole_eV": -1.04}, "standard_errors": {"electron_barrier_eV": 0.2, "hole_barrier_eV": 0.2, "interface_dipole_eV": 0.2}, "definitions": {"electron_barrier_eV": "The substrate's conduction edge less the Fermi level.", "hole_barrier_eV": "The Fermi level less the substrate's valence edge.", "work_of_separation_J_per_m2": "The energy to part the interface into two relaxed slabs, with the film still strained.", "shortest_distance_across_A": "The shortest distance between an atom of the substrate and one of the film.", "interface_dipole_eV": "How far joining raises the film's levels against the substrate's, from where a common vacuum level puts them.", "standard_errors": "Rough allowances for tied endings, a field in a slab, charge in r²SCAN's bands or a semimetal's gap on the k-mesh. They aren't statistical, and leave out the method's own error."}, "search": ["the learned potential PET-MAD, with D3's dispersion, relaxed 32 placings, and has a work of separation of 2.27 J/m² for this one", "Ge ends, before relaxing and in one cell of its face, in Ge, Ge at 1.4 Å, Ge at 2.8 Å", "the far face of Ge, away from the interface, is capped with hydrogen, which the count of atoms includes"], "other_endings": [], "bonding": "shortest distance across 2.87 Å (Th–Ge, the film's atom first); contacts within 1.17 times their covalent radii and 0.7 Å of both atoms' shortest: Th–Ge 32.8 per nm² at 2.87–3.59 Å", "structure": {"cell_A": [[8.002, 0.0, 0.0], [0.0, 8.002, 0.0], [0.0, 0.0, 48.0]], "symbols": "Ge Ge Ge Ge Ge Ge Ge Ge Ge Ge Ge Ge Ge Ge Ge Ge H H Ge Ge Ge Ge Ge Ge Ge Ge Ge Ge Ge Ge Ge Ge Ge Ge H H Ge Ge Ge Ge Ge Ge Ge Ge Ge Ge Ge Ge Ge Ge Ge Ge H H Ge Ge Ge Ge Ge Ge Ge Ge Ge Ge Ge Ge Ge Ge Ge Ge H H Th Th Th Th Th Th Th Th Th Th Th Th Th Th Th Th Th Th Th Th Th Th Th Th Th", "substrate_atoms": 72, "positions_from_the_learned_potential_A": [[0.01, 2.01, 8.14], [0.0, 0.01, 9.52], [2.0, 0.0, 10.93], [2.0, 2.0, 12.35], [-0.0, 2.0, 13.76], [-0.0, 4.0, 15.18], [2.0, 4.0, 16.59], [2.0, 2.0, 18.01], [0.0, 2.0, 19.42], [0.0, 0.0, 20.84], [2.0, -0.0, 22.25], [2.0, 2.0, 23.67], [8.0, 2.04, 25.08], [7.99, 0.01, 26.43], [1.94, 0.48, 27.8], [7.86, 2.45, 30.29], [1.19, 2.02, 7.2], [6.81, 2.01, 7.2], [0.01, 6.01, 8.14], [0.0, 4.01, 9.52], [2.0, 4.01, 10.93], [2.0, 6.01, 12.35], [-0.0, 6.0, 13.76], [-0.0, 8.0, 15.18], [2.0, 8.0, 16.59], [2.0, 6.0, 18.01], [0.0, 6.0, 19.42], [-0.0, 4.0, 20.84], [2.0, 4.0, 22.25], [2.0, 6.0, 23.67], [0.01, 5.94, 25.11], [0.13, 3.96, 26.62], [2.07, 4.05, 28.25], [2.19, 6.54, 29.23], [1.19, 6.02, 7.2], [6.81, 6.01, 7.2], [4.01, 2.01, 8.14], [4.0, 0.01, 9.52], [6.0, 0.0, 10.93], [6.0, 2.0, 12.35], [4.0, 2.0, 13.76], [4.0, 4.0, 15.18], [6.0, 4.0, 16.59], [6.0, 2.0, 18.01], [4.0, 2.0, 19.42], [4.0, -0.0, 20.84], [6.0, -0.0, 22.25], [6.0, 2.0, 23.67], [4.0, 2.02, 25.08], [3.94, 7.98, 26.44], [5.98, 7.76, 27.83], [5.61, 1.72, 29.25], [5.2, 2.02, 7.2], [2.81, 2.01, 7.2], [4.01, 6.01, 8.14], [4.0, 4.01, 9.52], [6.0, 4.01, 10.93], [6.0, 6.01, 12.35], [4.0, 6.0, 13.76], [4.0, 8.0, 15.18], [6.0, 8.0, 16.59], [6.0, 6.0, 18.01], [4.0, 6.0, 19.42], [4.0, 4.0, 20.84], [6.0, 4.0, 22.25], [6.0, 6.0, 23.67], [3.98, 5.97, 25.07], [3.91, 4.0, 26.54], [5.98, 3.79, 27.82], [6.06, 5.73, 29.31], [5.2, 6.02, 7.2], [2.81, 6.01, 7.2], [0.97, 5.04, 40.8], [0.17, 2.64, 38.52], [0.97, 5.03, 36.21], [0.25, 2.47, 33.6], [1.18, 4.82, 31.32], [2.57, 1.84, 40.8], [1.77, 7.44, 38.52], [2.57, 1.83, 36.21], [1.79, 7.45, 33.82], [2.67, 1.68, 30.5], [5.77, 3.44, 40.8], [4.97, 1.04, 38.52], [5.77, 3.43, 36.21], [5.01, 1.14, 33.8], [5.53, 3.71, 31.48], [7.37, 0.24, 40.8], [6.57, 5.84, 38.52], [7.37, 0.23, 36.21], [6.61, 5.87, 33.86], [7.63, 7.68, 30.85], [4.17, 6.64, 40.8], [3.37, 4.24, 38.52], [4.17, 6.63, 36.21], [3.3, 4.15, 33.93], [4.14, 6.79, 31.6]], "relaxed_positions_A": [[0.01, 2.01, 8.14], [0.0, 0.01, 9.52], [2.0, 0.0, 10.93], [2.0, 2.0, 12.35], [0.0, 2.0, 13.76], [0.0, 4.0, 15.18], [2.0, 4.0, 16.59], [2.0, 2.0, 18.01], [0.0, 2.0, 19.42], [0.0, 0.0, 20.84], [2.0, 0.0, 22.25], [2.0, 2.0, 23.67], [8.0, 2.03, 25.12], [8.02, -0.04, 26.46], [2.0, 0.25, 27.83], [8.45, 2.46, 31.81], [1.19, 2.02, 7.2], [6.81, 2.01, 7.2], [0.01, 6.01, 8.14], [0.0, 4.01, 9.52], [2.0, 4.01, 10.93], [2.0, 6.01, 12.35], [0.0, 6.0, 13.76], [0.0, 8.0, 15.18], [2.0, 8.0, 16.59], [2.0, 6.0, 18.01], [0.0, 6.0, 19.42], [0.0, 4.0, 20.84], [2.0, 4.0, 22.25], [2.0, 6.0, 23.67], [0.01, 5.93, 25.11], [0.13, 3.99, 26.66], [2.09, 3.72, 28.25], [2.76, 6.16, 29.02], [1.19, 6.02, 7.2], [6.81, 6.01, 7.2], [4.01, 2.01, 8.14], [4.0, 0.01, 9.52], [6.0, 0.0, 10.93], [6.0, 2.0, 12.35], [4.0, 2.0, 13.76], [4.0, 4.0, 15.18], [6.0, 4.0, 16.59], [6.0, 2.0, 18.01], [4.0, 2.0, 19.42], [4.0, 0.0, 20.84], [6.0, 0.0, 22.25], [6.0, 2.0, 23.67], [4.01, 2.06, 25.05], [3.97, 8.04, 26.38], [5.97, 8.0, 27.83], [5.5, 1.99, 29.18], [5.2, 2.02, 7.2], [2.81, 2.01, 7.2], [4.01, 6.01, 8.14], [4.0, 4.01, 9.52], [6.0, 4.01, 10.93], [6.0, 6.01, 12.35], [4.0, 6.0, 13.76], [4.0, 8.0, 15.18], [6.0, 8.0, 16.59], [6.0, 6.0, 18.01], [4.0, 6.0, 19.42], [4.0, 4.0, 20.84], [6.0, 4.0, 22.25], [6.0, 6.0, 23.67], [3.99, 5.98, 25.08], [3.93, 4.0, 26.56], [5.99, 4.05, 27.94], [5.35, 6.08, 29.32], [5.2, 6.02, 7.2], [2.81, 6.01, 7.2], [0.29, 5.2, 41.23], [-0.5, 2.79, 38.94], [0.29, 5.19, 36.64], [-0.72, 2.91, 34.4], [0.68, 5.27, 30.93], [1.89, 2.0, 41.23], [1.1, 7.59, 38.94], [1.9, 1.99, 36.64], [1.14, 7.89, 33.83], [2.74, 1.4, 30.43], [5.1, 3.6, 41.23], [4.3, 1.19, 38.94], [5.1, 3.59, 36.64], [4.32, 1.18, 34.04], [5.56, 3.79, 31.44], [6.7, 0.39, 41.23], [5.9, 5.99, 38.94], [6.7, 0.39, 36.64], [6.1, 5.98, 34.14], [6.49, 8.2, 31.38], [3.49, 6.8, 41.23], [2.7, 4.39, 38.94], [3.5, 6.79, 36.64], [2.52, 3.95, 33.8], [3.66, 6.5, 31.94]], "largest_force_eV_per_A": 0.079}, "notes_on_the_results": {"warnings": ["The Fermi level has reached r²SCAN's own valence band, whose carriers hold it back, so the barriers are less sure. The edges are read just behind the relaxed atoms.", "A negative barrier's size isn't reliable, since the edges were corrected after the charge had settled, and the k-mesh misses the band's extremum. It means that there is little or no barrier, and that the other is about the gap.", "The joined cell has rearranged, moving an atom of Ge in Ge by 3.0 Å and an atom of Th in Th by 1.6 Å, and another search could end elsewhere.", "The crystals have begun to react or mix, and the values include that. These atoms have lost at least half of their shortest bonds to their own crystal, and are bonded to the other: 1 Ge of Ge (from Ge to Th).", "In the joined cell, through much of the slab of Th, some distances between neighbours have changed by about 0.5 Å beyond any strain, so it may no longer have the structure that is named."]}, "run_times": ["structure search with the learned potential PET-MAD and D3 (97 atoms): 170 s on 16 vCPUs (AMD EPYC).", "r²SCAN+rVV10 potentials and edges of a bulk crystal in our DFT code (2 atoms): 3 s on 16 vCPUs (AMD EPYC).", "HSE06 band edges of a bulk crystal in our DFT code (2 atoms): 4 s on 16 vCPUs (AMD EPYC).", "r²SCAN+rVV10 relaxation of a slab in our DFT code, 2 runs (72 to 97 atoms): 119 to 625 s each on 16 vCPUs (Intel Xeon).", "r²SCAN+rVV10 single point of a slab in our DFT code, 2 runs (72 to 97 atoms): 78 to 235 s each on 16 vCPUs (Intel Xeon).", "r²SCAN+rVV10 relaxation of a slab in our DFT code (25 atoms): 180 s on 16 vCPUs (Intel Xeon).", "r²SCAN+rVV10 single point of a slab in our DFT code (25 atoms): 46 s on 16 vCPUs (AMD EPYC)."]}